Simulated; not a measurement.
{"formula": "Ti3NiGa2C", "space_group": "Fd-3m", "property": "Bader charges", "method": {"name": "r²SCAN, with Bader's analysis of the density", "program": "our DFT code", "known_error": "In our tests on over 100 crystals, our DFT code's and VASP's mean charges of an element differed by 0.01 e in the median, and by about 0.3 e at most, in perchlorates, where our DFT code's match a calculation with all the electrons."}, "notes": ["A Bader charge is not an oxidation state: in a salt it's usually smaller, and in an alloy it also counts how the atoms share the space.", "Our own script averages the atoms' charges, and gives any maximum of the density on a bond between two like atoms of a non-metal or metalloid to those atoms.", "Electrons between the atoms, as in an electride, count as an atom's unless the density has a maximum there."], "values": {"mean_charges_e": {"Ti": 1.43, "Ni": -0.97, "Ga": -0.58, "C": -2.17}, "mean_basin_volumes_Å3": {"Ti": 10.1, "Ni": 15.1, "Ga": 16.1, "C": 13.9}}, "structure": {"origin_choice": 2, "cell": {"a": 11.349}, "sites": [["Ti", "48f", 0.434, 0.125, 0.125], ["Ni", "16c", 0, 0, 0], ["Ga", "32e", 0.2092, 0.2092, 0.2092], ["C", "16d", 0.5, 0.5, 0.5]], "relaxed_in": "r²SCAN", "starting_structure": "a guess, made by putting other elements into another crystal's structure, and relaxing or resizing it with learned potentials"}, "ground_state": {"method": "r²SCAN", "program": "our DFT code", "energy_above_hull_meV_per_atom": 0, "magnetic_order": "none"}, "run_times": {"this_property": ["Our DFT code, r²SCAN single point with Bader charges (28 atoms, 6×6×6 k-mesh): 84 s on 4 vCPUs (Intel Xeon)."]}}